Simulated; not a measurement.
{"series": "Wet etching by OH⁻, with 3 further water molecules: Si–OSi(OH)₃, with OH or F on the centre", "what_changes": "the number of F groups on the centre", "about": "These values are gathered from the members' own records, and the series may have further members that aren't given here. A pair of members is compared in the methods that have both. The methods disagree on it if two put it in opposite orders, each by more than any stated margin, and it's otherwise too close to tell if one is within that margin. Signs are counted likewise. A percentage is null where the mean size is within the margin. Agreement between methods doesn't show that they're right.", "quantities": [{"quantity": "the free-energy barrier at 25 °C, in kJ/mol, as the largest rise from the separate reactants, their complex or an intermediate", "methods_and_checks": ["Each cluster is a free molecule, whose name gives the bond that breaks after a dash, or as atoms 1 and 2 of its SMILES, and one step's rate isn't a film's etch rate. The functionals' values are def2-TZVPD single points by PySCF 2.15.1, in SMD water unless another continuum is named, on B3LYP-D4's structures, which a learned potential proposed, and with B3LYP-D4's vibrations. Any CCSD(T) is Psi4 1.11's DLPNO, with MP2's correction to the basis limit and ωB97M-V's solvation. The separate reactants are the cluster alone, and the etchant with its waters, each at 1 mol/L but for water, which is pure. Every method's barrier is along the path whose top is the lowest found by ωB97M-V, though it may start from a minimum beside that path, and every method's highest free energy is on that same path, which needn't be the lowest by the other methods. These calculations missed their check against measurements. ωB97M-V's barriers are 13 kJ/mol (17%) off on average for molecules in water, and order 49 of 53 clearly different pairs rightly, but its differences are about as far off as the measured ones are large. Against films' etch rates it's 27 kJ/mol (30%) off for Si, Ge and their compounds, and 44 (54%) too low for metals' oxides. It orders only 24 of 35 clear pairs of films rightly, and wrongly makes nitride faster than silica in dilute HF, and Ge slower than Si in H₂O₂.", "Water's own path also runs in such a bath, so a barrier above water's doesn't mean that this etchant slows the step."], "members": [{"member": "Si(OH)₂F–OSi(OH)₃", "note": "Associative.", "ωB97M-V": 41.1, "CCSD(T)": 44.3, "ωB97M-V in C-PCM": 44.3}, {"member": "Si(OH)F₂–OSi(OH)₃", "note": "Associative.", "ωB97M-V": 59.9, "PBE0-D3(BJ)": 53.0, "r²SCAN-D4": 51.8, "LC-ωPBE-D3(BJ)": 59.3, "ωB97M-V in C-PCM": 56.6}, {"member": "SiF₃–OSi(OH)₃", "note": "Associative. Its record lists a doubt.", "ωB97M-V": 69.9, "PBE0-D3(BJ)": 68.9, "r²SCAN-D4": 58.2, "LC-ωPBE-D3(BJ)": 64.9, "CCSD(T)": 84.6, "ωB97M-V in C-PCM": 77.0}]}, {"quantity": "the path's highest free energy above the separate reactants at 25 °C, in kJ/mol", "methods_and_checks": ["Each cluster is a free molecule, whose name gives the bond that breaks after a dash, or as atoms 1 and 2 of its SMILES, and one step's rate isn't a film's etch rate. The functionals' values are def2-TZVPD single points by PySCF 2.15.1, in SMD water unless another continuum is named, on B3LYP-D4's structures, which a learned potential proposed, and with B3LYP-D4's vibrations. Any CCSD(T) is Psi4 1.11's DLPNO, with MP2's correction to the basis limit and ωB97M-V's solvation. The separate reactants are the cluster alone, and the etchant with its waters, each at 1 mol/L but for water, which is pure. Every method's barrier is along the path whose top is the lowest found by ωB97M-V, though it may start from a minimum beside that path, and every method's highest free energy is on that same path, which needn't be the lowest by the other methods. These calculations missed their check against measurements. ωB97M-V's barriers are 13 kJ/mol (17%) off on average for molecules in water, and order 49 of 53 clearly different pairs rightly, but its differences are about as far off as the measured ones are large. Against films' etch rates it's 27 kJ/mol (30%) off for Si, Ge and their compounds, and 44 (54%) too low for metals' oxides. It orders only 24 of 35 clear pairs of films rightly, and wrongly makes nitride faster than silica in dilute HF, and Ge slower than Si in H₂O₂.", "Water's own path also runs in such a bath, so a barrier above water's doesn't mean that this etchant slows the step."], "members": [{"member": "Si(OH)₂F–OSi(OH)₃", "ωB97M-V": 0.9, "PBE0-D3(BJ)": 3.6, "r²SCAN-D4": -3.1, "LC-ωPBE-D3(BJ)": 9.8, "CCSD(T)": 6.0, "ωB97M-V in C-PCM": -5.6}, {"member": "Si(OH)F₂–OSi(OH)₃", "ωB97M-V": -10.7, "PBE0-D3(BJ)": -8.6, "r²SCAN-D4": -16.6, "LC-ωPBE-D3(BJ)": -3.0, "ωB97M-V in C-PCM": -17.5}, {"member": "SiF₃–OSi(OH)₃", "ωB97M-V": -19.4, "PBE0-D3(BJ)": -14.4, "r²SCAN-D4": -21.7, "LC-ωPBE-D3(BJ)": -13.8, "CCSD(T)": 1.2, "ωB97M-V in C-PCM": -17.0}], "agreement": {"margin": 4.0, "all methods": {"on_each_member's_sign": {"agree": 0, "disagree": 1, "too_close_to_tell": 2}, "on_each_pair's_order": {"agree": 2, "disagree": 0, "too_close_to_tell": 1}}, "PBE0-D3(BJ) against ωB97M-V": {"on_each_member's_sign": {"agree": 2, "disagree": 0, "too_close_to_tell": 1}, "on_each_pair's_order": {"agree": 3, "disagree": 0}, "mean_difference": 3.27, "mean_absolute_difference_as_percent_of_the_mean_size": 31.6, "mean_absolute_difference_in_changes_between_members_as_percent_of_their_mean_size": 14.3}, "r²SCAN-D4 against ωB97M-V": {"on_each_member's_sign": {"agree": 2, "disagree": 0, "too_close_to_tell": 1}, "on_each_pair's_order": {"agree": 3, "disagree": 0}, "mean_difference": -4.07, "mean_absolute_difference_as_percent_of_the_mean_size": 39.4, "mean_absolute_difference_in_changes_between_members_as_percent_of_their_mean_size": 17.7}, "LC-ωPBE-D3(BJ) against ωB97M-V": {"on_each_member's_sign": {"agree": 1, "disagree": 0, "too_close_to_tell": 2}, "on_each_pair's_order": {"agree": 3, "disagree": 0}, "mean_difference": 7.4, "mean_absolute_difference_as_percent_of_the_mean_size": 71.6, "mean_absolute_difference_in_changes_between_members_as_percent_of_their_mean_size": 16.3}, "ωB97M-V in C-PCM against ωB97M-V": {"on_each_member's_sign": {"agree": 2, "disagree": 0, "too_close_to_tell": 1}, "on_each_pair's_order": {"agree": 2, "disagree": 0, "too_close_to_tell": 1}, "mean_difference": -3.63, "mean_absolute_difference_as_percent_of_the_mean_size": 50.6, "mean_absolute_difference_in_changes_between_members_as_percent_of_their_mean_size": 45.3}, "CCSD(T) against ωB97M-V": {"on_each_member's_sign": {"agree": 0, "disagree": 0, "too_close_to_tell": 2}, "on_each_pair's_order": {"agree": 1, "disagree": 0}, "mean_difference": 12.8, "mean_absolute_difference_as_percent_of_the_mean_size": 126.6, "mean_absolute_difference_in_changes_between_members_as_percent_of_their_mean_size": 76.4}}}]}